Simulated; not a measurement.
{"formula": "CaLaCuGe3", "space_group": "Fmmm", "property": "orbital make-up of the electronic states", "method": {"name": "r²SCAN, with Löwdin's projections of the states", "program": "our DFT code", "known_error": "In our tests on 61 crystals, our DFT code and VASP agreed within 0.05 eV on a centre and 1 point on a share nine times in ten, but another choice of orbitals often changes a share by 10 to 60% of itself, and typically moves a centre by 0.1 eV, or by 0.3 for an early metal's d and 0.7 for a metal's p."}, "notes": ["Our DFT code projects the states on free atoms' orbitals, made orthogonal by Löwdin's method, and our own script averages over energy, so counts and shares are approximate.", "A shell's centre is the mean energy of the middle 80% of its filled states, over all its element's atoms, and its marks are the means around their 10% and 90% points. Its count includes its share of the bonds, so a formally empty shell has one too.", "Energies are from the Fermi level, and states are counted down to −12 eV, or −17 for La 5d, Ge 4s and Ge 4p. A shell may have gaps between its marks, so its centre is a mean and needn't be a level. Weight in a distant band can pull a mark far out, and the centre too.", "Densities of states are of both spins, and are converged to about 5%, except beside narrow peaks and in dips. Those at the Fermi level are averaged over about 0.1 eV, so beside a steep edge they take in its tail.", "The rest of the states lies in shells that aren't named, such as most elements' outer s, or in no orbital, as between the atoms. Most metals' empty p shells aren't projected on, so their neighbours' counts and shares take in part of that weight.", "The empty d shell of Ca is projected on for the shares, and not for the counts.", "The d shells of Ca and La are wide enough to take in part of the neighbours' states, so their weight in the filled states and at the Fermi level can be too high.", "The f shell of La is empty in the free atom, so its count is mixed in from other states, and its weight in the filled states and at the Fermi level depends much on the projection."], "structure": {"cell": {"a": 8.371, "b": 8.763, "c": 14.424}, "sites": [["Ca", "8f", 0.25, 0.25, 0.25], ["La", "8h", 0, 0.2426, 0], ["Cu", "8i", 0, 0, 0.3324], ["Ge", "8i", 0, 0, 0.1714], ["Ge", "16n", 0.241, 0, 0.4139]], "relaxed_in": "r²SCAN", "starting_structure": "a guess, made by putting other elements into another crystal's structure, and relaxing or resizing it with learned potentials"}, "values": {"filled_shells": {"La 5d": {"electrons_per_atom": 2.2, "centre_eV": -2.52, "lower_mark_eV": -8.4, "upper_mark_eV": -0.3}, "La 4f": {"electrons_per_atom": 0.2, "centre_eV": -1.93, "lower_mark_eV": -5.9, "upper_mark_eV": -0.2}, "Cu 3d": {"electrons_per_atom": 9.7, "centre_eV": -3.66, "lower_mark_eV": -4.4, "upper_mark_eV": -2.7}, "Ge 4s": {"electrons_per_atom": 1.4, "centre_eV": -9.08, "lower_mark_eV": -11.1, "upper_mark_eV": -4.4}, "Ge 4p": {"electrons_per_atom": 3.1, "centre_eV": -3.08, "lower_mark_eV": -6.9, "upper_mark_eV": -1.1}}, "states_at_the_fermi_level_per_eV_per_atom": 0.39, "mean_states_per_eV_per_atom_in_ranges_from_the_fermi_level": {"−1.5 to 0 eV": 0.35, "−0.3 to 0 eV": 0.33, "0 to 0.3 eV": 0.4, "0 to 1.5 eV": 0.46}, "shares_at_the_fermi_level_percent": {"La 5d": 35, "Ge 4p": 28, "Ca 3d": 19, "La 4f": 4, "Cu 3d": 4, "Ge 4s": 2, "the rest": 8}, "states_at_the_fermi_level_per_eV_per_atom_of_its_element": {"Ca 3d": 0.45, "La 5d": 0.83, "La 4f": 0.093, "Cu 3d": 0.084, "Ge 4s": 0.019, "Ge 4p": 0.22}}, "ground_state": {"method": "r²SCAN", "program": "our DFT code", "energy_above_hull_meV_per_atom": 2, "magnetic_order": "none"}, "notes_on_the_results": {"notes": ["Within 1.5 eV of the Fermi level the density of states, per eV and atom and averaged over about 0.1 eV, is highest (0.73) at the upper end of that range. Within 1.5 eV of the Fermi level it is lowest (0.20) at −0.55 eV."]}, "run_times": {"this_property": ["Our DFT code, r²SCAN single point with density of states, 2 runs (12 atoms, 7×7×7 k-mesh, 12×12×12 k-mesh for the density of states): 40 to 78 s each on 16 vCPUs.", "Of these, the runs added for the analysis of the shells (methods run: r²SCAN) used 21 vCPU-minutes.", "Of these, the runs added for the analysis of the Fermi level (methods run: r²SCAN) used 11 vCPU-minutes.", "A calculation may also rest on runs that weren't added for it."]}}